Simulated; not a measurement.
{"material": "Cmce FeSi₂(110) on Pmn2₁ Cu₂MgSiS₄(010)", "family": "junctions of semiconductors and insulators", "design": {"substrate": "Cu2MgSiS4", "film": "FeSi2", "fit": 1}, "method": "One abrupt interface between two stoichiometric slabs in vacuum, at 0 K, with the film strained to the substrate. Indices are on the axes of each space group's standard setting. Each crystal was relaxed beforehand in r²SCAN+rVV10 in VASP. The learned potential PET-MAD ranked its faces and endings, and with D3 chose the arrangement, and but for magnetic metals and some other magnets set the film's thinning and inner displacements and each slab's far face, which DFT holds as they are. r²SCAN+rVV10 in our DFT code (PAW, 480 eV, dipole correction) relaxed up to 6 Å on each side of the interface, and the same atoms of each slab alone, for up to three pairs of endings. The values are those of the pair with the highest work of separation less the cost of its two cuts, which is the potential's less what the bare slabs gain in DFT. Band edges are those of the unstrained bulk crystals in HSE06, plus any spin–orbit shift from r²SCAN in VASP, lined up by the atoms' potentials in each slab's middle, and followed to the interface along any field there.", "check_against_measurements": {"summary": "The valence offsets were compared with published measurements on 103 pairs, whatever face was measured, and the conduction offsets on 40, many of them derived from measured gaps. They were 0.91 and 0.93 eV off (root mean square). Half of the valence offsets were within 0.38 eV, but 19 missed by over 1 eV, and the worst by 3.9 eV. Sorted afterwards, those with a face that is said to be made neutral by a partly filled plane, or with a warning of a field, did no better than predicting no change, and those with a gap of over 6 eV were about 1.2 eV off. The work and the dipole are unchecked. About a fifth of the library was added after this comparison: most of its magnets, ordered alloys and semimetals, every crystal of over 24 atoms, and those with Pr, Nd or a noble gas.", "properties": {"valence offset": {"bar": "missed, with a mean error in a change of 0.92 eV, against a bar of 0.35 and 1.76 for predicting no change", "least_change_taken_as_resolved": "0.95 eV"}, "conduction offset": {"bar": "missed, with a mean error in a change of 0.70 eV, against a bar of 0.35 and 1.42 for predicting no change", "least_change_taken_as_resolved": "0.95 eV"}}}, "warnings": ["Nothing tests how far the two crystals would react in time, or whether this interface could be grown. Other faces, endings or oxygen contents can give very different values."], "caution": "Some of these results are doubtful; see the notes after them.", "substrate": {"formula": "Cu2MgSiS4", "space_group": "Pmn2_1", "lattice_lengths_A": [7.507, 6.385, 6.154], "face": "(010)", "cells_in_the_ending": 1, "outer_planes_before_relaxing": "Cu₂S₂, MgSiS at 1.0 Å, S at 1.3 Å", "on_the_relaxed_bare_face": "each element's outermost atom lies at a depth of 0.0 Å for S, 0.7 Å for Cu, 1.0 Å for Si and 1.2 Å for Mg", "hse06_gap_eV": 3.11, "r2scan_rvv10_gap_without_spin_orbit_coupling_eV": 2.24, "spin_orbit_coupling_included": true, "bare_ionisation_energy_eV": 6.01, "bare_electron_affinity_eV": 2.91}, "film": {"formula": "FeSi2", "space_group": "Cmce", "lattice_lengths_A": [9.8, 7.695, 7.743], "face": "(110)", "cells_in_the_ending": 1, "outer_planes_before_relaxing": "Si₂, FeSi₂ at 0.5 Å, Fe at 0.8 Å, Fe₂Si at 1.4 Å", "on_the_relaxed_bare_face": "each element's outermost atom lies at a depth of 0.0 Å for Si and 0.6 Å for Fe", "note": "The lattice lengths are the unstrained crystal's, and the bare levels the strained film's.", "hse06_gap_eV": 1.62, "r2scan_rvv10_gap_without_spin_orbit_coupling_eV": 0.97, "spin_orbit_coupling_included": false, "bare_ionisation_energy_eV": 5.25, "bare_electron_affinity_eV": 3.63}, "fit": "1 cell of FeSi₂(110) on 1 of Cu₂MgSiS₄(010), with [1-10] along [001], in 46.2 Å² and 144 atoms; the film is strained by −1.2% and −3.0% in the plane and +1.6% along its normal", "values": {"valence_offset_eV": 1.41, "conduction_offset_eV": -0.07, "work_of_separation_J_per_m2": 1.14, "shortest_distance_across_A": 2.34, "interface_dipole_eV": 0.65, "alignment": "between types I and II, as the two conduction edges are nearly level"}, "standard_errors": {}, "definitions": {"valence_offset_eV": "The film's valence edge less the substrate's.", "conduction_offset_eV": "The film's conduction edge less the substrate's.", "work_of_separation_J_per_m2": "The energy to part the interface into two relaxed slabs, with the film still strained.", "shortest_distance_across_A": "The shortest distance between an atom of the substrate and one of the film.", "interface_dipole_eV": "How far joining raises the film's levels against the substrate's, from where a common vacuum level puts them."}, "search": ["the learned potential PET-MAD, with D3's dispersion, relaxed 32 placings, and has a work of separation of 1.26 J/m² for this one", "Cu₂MgSiS₄ ends, before relaxing and in one cell of its face, in Cu₂S₂, MgSiS at 1.0 Å, S at 1.3 Å", "FeSi₂ ends, before relaxing and in one cell of its face, in Si₂, FeSi₂ at 0.5 Å, Fe at 0.8 Å, Fe₂Si at 1.4 Å"], "other_endings": [], "bonding": "shortest distance across 2.34 Å (Si–S, the film's atom first); contacts within 1.17 times their covalent radii and 0.7 Å of both atoms' shortest: Si–S 2.2 per nm² at 2.34 Å, Fe–S 2.2 per nm² at 2.42 Å, Fe–Cu 4.3 per nm² at 2.43–2.62 Å, Si–Cu 6.5 per nm² at 2.45–2.58 Å", "structure": {"cell_A": [[6.154, 0.0, 0.0], [0.0, 7.507, 0.0], [0.0, 0.0, 56.0]], "symbols": "S S Cu Cu S Si Mg S S Mg Si S Cu Cu S S S S Cu Cu S Si Mg S S Mg Si S Cu Cu S S S S Cu Cu S Si Mg S S Mg Si S Cu Cu S S Si Si Si Si Fe Fe Fe Fe Si Si Si Si Si Si Si Si Fe Fe Fe Fe Si Si Si Si Si Si Si Si Fe Fe Fe Fe Si Si Si Si Si Si Si Si Fe Fe Fe Fe Si Si Si Si Si Si Si Si Fe Fe Fe Fe Si Si Si Si Si Si Si Si Fe Fe Fe Fe Si Si Si Si Si Si Si Si Fe Fe Fe Fe Si Si Si Si Si Si Si Si Fe Fe Fe Fe Si Si Si Si", "substrate_atoms": 48, "positions_from_the_learned_potential_A": [[0.74, 1.72, 6.92], [0.74, 5.78, 6.92], [2.82, 1.86, 7.64], [2.82, 5.64, 7.64], [4.04, 7.5, 7.83], [0.05, 7.51, 7.95], [0.13, 3.75, 8.15], [3.8, 3.75, 8.3], [0.68, 0.0, 10.03], [3.14, 0.0, 10.13], [3.12, 3.75, 10.34], [0.99, 3.75, 10.44], [0.01, 1.83, 11.21], [0.01, 5.68, 11.21], [3.89, 2.02, 11.34], [3.89, 5.49, 11.33], [0.8, 1.72, 13.38], [0.8, 5.79, 13.38], [3.07, 1.9, 13.48], [3.07, 5.61, 13.48], [4.06, 0.0, 14.3], [0.05, 0.0, 14.4], [0.06, 3.75, 14.55], [3.76, 3.75, 14.64], [0.69, 0.0, 16.44], [3.14, 0.0, 16.54], [3.12, 3.75, 16.68], [0.99, 3.75, 16.79], [6.15, 1.86, 17.6], [6.15, 5.65, 17.6], [3.88, 2.03, 17.71], [3.88, 5.47, 17.71], [0.77, 1.68, 19.78], [0.79, 5.82, 19.77], [3.03, 1.8, 19.82], [3.06, 5.65, 19.84], [4.04, 7.5, 20.77], [0.02, 7.5, 20.85], [0.01, 3.76, 20.79], [3.72, 3.71, 20.88], [0.67, 7.49, 22.91], [3.1, 0.24, 23.02], [3.1, 3.82, 22.89], [0.97, 3.8, 23.04], [0.48, 1.87, 24.26], [0.2, 5.63, 24.39], [3.97, 2.3, 24.16], [3.87, 5.57, 23.83], [3.44, 7.07, 49.08], [0.42, 5.79, 49.04], [0.71, 2.02, 48.86], [3.85, 3.72, 48.73], [5.48, 0.2, 48.46], [2.95, 1.64, 48.32], [2.41, 5.38, 47.96], [6.07, 3.95, 47.83], [1.51, 7.47, 47.7], [4.67, 5.72, 47.52], [4.9, 2.06, 47.28], [1.97, 3.32, 47.15], [5.73, 7.49, 46.16], [2.81, 1.29, 46.05], [3.02, 5.06, 45.78], [0.02, 3.38, 45.63], [1.64, 6.85, 45.45], [5.27, 5.44, 45.3], [4.76, 1.68, 44.91], [2.22, 3.09, 44.77], [3.87, 7.13, 44.62], [0.85, 1.31, 44.47], [1.07, 5.05, 44.19], [4.29, 3.73, 44.11], [1.93, 7.11, 43.1], [5.15, 5.77, 42.99], [5.37, 2.01, 42.73], [2.35, 3.7, 42.58], [4.0, 0.22, 42.41], [1.46, 1.65, 42.26], [0.95, 5.4, 41.87], [4.56, 3.97, 41.73], [0.06, 7.45, 41.56], [3.2, 5.76, 41.41], [3.42, 2.02, 41.14], [0.48, 3.36, 41.04], [4.28, 7.48, 40.03], [1.34, 1.31, 39.92], [1.56, 5.08, 39.65], [4.7, 3.39, 39.5], [0.19, 6.87, 39.34], [3.81, 5.44, 39.19], [3.3, 1.68, 38.79], [0.76, 3.11, 38.65], [2.4, 7.14, 38.48], [5.55, 1.32, 38.34], [5.77, 5.06, 38.07], [2.83, 3.73, 37.96], [0.47, 7.11, 36.96], [3.69, 5.77, 36.84], [3.91, 2.01, 36.58], [0.89, 3.7, 36.43], [2.54, 0.22, 36.26], [0.0, 1.65, 36.12], [5.64, 5.4, 35.72], [3.1, 3.97, 35.58], [4.75, 7.45, 35.41], [1.74, 5.76, 35.26], [1.96, 2.02, 34.99], [5.17, 3.36, 34.89], [2.82, 7.48, 33.88], [6.04, 1.31, 33.77], [0.1, 5.08, 33.51], [3.24, 3.39, 33.36], [4.89, 6.87, 33.19], [2.35, 5.44, 33.05], [1.84, 1.68, 32.65], [5.45, 3.11, 32.5], [0.94, 7.14, 32.34], [4.09, 1.32, 32.19], [4.31, 5.06, 31.92], [1.37, 3.73, 31.81], [5.16, 7.13, 30.82], [2.23, 5.79, 30.72], [2.44, 2.03, 30.45], [5.58, 3.72, 30.3], [1.08, 0.23, 30.16], [4.68, 1.67, 30.01], [4.18, 5.41, 29.6], [1.65, 4.0, 29.45], [3.28, 7.48, 29.29], [0.28, 5.78, 29.14], [0.49, 2.04, 28.89], [3.72, 3.37, 28.75], [1.31, 7.5, 27.81], [4.54, 1.3, 27.66], [4.78, 5.13, 27.4], [1.81, 3.37, 27.24], [3.39, 6.93, 27.11], [0.89, 5.45, 26.9], [0.36, 1.69, 26.65], [3.95, 3.09, 26.38], [5.61, 7.17, 26.19], [2.49, 1.25, 26.09], [2.91, 5.11, 25.88], [6.04, 3.73, 25.89]], "relaxed_positions_A": [[0.74, 1.72, 6.92], [0.74, 5.78, 6.92], [2.82, 1.86, 7.64], [2.82, 5.64, 7.64], [4.04, 7.5, 7.83], [0.05, 7.51, 7.95], [0.13, 3.75, 8.15], [3.8, 3.75, 8.3], [0.68, 0.0, 10.03], [3.14, 0.0, 10.13], [3.12, 3.75, 10.34], [0.99, 3.75, 10.44], [0.01, 1.83, 11.21], [0.01, 5.68, 11.21], [3.89, 2.02, 11.34], [3.89, 5.49, 11.33], [0.8, 1.72, 13.38], [0.8, 5.79, 13.38], [3.07, 1.9, 13.48], [3.07, 5.61, 13.48], [4.06, 0.0, 14.3], [0.05, 0.0, 14.4], [0.06, 3.75, 14.55], [3.76, 3.75, 14.64], [0.69, 0.0, 16.44], [3.14, 0.0, 16.54], [3.12, 3.75, 16.68], [0.99, 3.75, 16.79], [6.15, 1.86, 17.6], [6.15, 5.65, 17.6], [3.88, 2.03, 17.71], [3.88, 5.47, 17.71], [0.77, 1.68, 19.78], [0.78, 5.81, 19.76], [3.03, 1.82, 19.84], [3.04, 5.67, 19.84], [4.02, 7.51, 20.79], [0.02, 7.49, 20.85], [0.02, 3.75, 20.84], [3.73, 3.74, 20.89], [0.65, 7.48, 22.9], [3.07, 0.22, 23.07], [3.11, 3.81, 22.91], [0.98, 3.8, 23.07], [0.33, 1.86, 24.26], [0.23, 5.61, 24.45], [3.98, 2.27, 24.13], [3.89, 5.56, 23.86], [3.44, 7.07, 49.17], [0.43, 5.8, 49.12], [0.72, 2.03, 48.95], [3.85, 3.72, 48.82], [5.48, 0.21, 48.55], [2.96, 1.64, 48.41], [2.41, 5.38, 48.05], [6.08, 3.95, 47.92], [1.52, 7.47, 47.79], [4.67, 5.72, 47.6], [4.91, 2.06, 47.37], [1.98, 3.33, 47.24], [5.74, 7.49, 46.25], [2.82, 1.3, 46.14], [3.03, 5.06, 45.87], [0.03, 3.38, 45.72], [1.65, 6.85, 45.54], [5.28, 5.44, 45.39], [4.77, 1.68, 45.0], [2.22, 3.1, 44.86], [3.88, 7.13, 44.7], [0.86, 1.31, 44.56], [1.08, 5.05, 44.28], [4.29, 3.73, 44.2], [1.94, 7.12, 43.19], [5.16, 5.78, 43.08], [5.37, 2.01, 42.82], [2.36, 3.7, 42.67], [4.01, 0.22, 42.49], [1.47, 1.65, 42.35], [0.96, 5.41, 41.96], [4.57, 3.98, 41.82], [0.07, 7.46, 41.64], [3.2, 5.76, 41.5], [3.43, 2.03, 41.23], [0.49, 3.36, 41.12], [4.29, 7.48, 40.12], [1.35, 1.32, 40.01], [1.57, 5.08, 39.74], [4.71, 3.39, 39.59], [0.2, 6.87, 39.42], [3.82, 5.44, 39.28], [3.31, 1.69, 38.88], [0.77, 3.12, 38.74], [2.41, 7.14, 38.57], [5.55, 1.33, 38.42], [5.77, 5.07, 38.16], [2.83, 3.73, 38.05], [0.48, 7.12, 37.04], [3.7, 5.78, 36.93], [3.91, 2.01, 36.67], [0.9, 3.7, 36.52], [2.55, 0.22, 36.35], [0.01, 1.65, 36.21], [5.65, 5.41, 35.81], [3.11, 3.98, 35.67], [4.76, 7.46, 35.5], [1.74, 5.76, 35.35], [1.97, 2.03, 35.08], [5.18, 3.36, 34.98], [2.83, 7.48, 33.97], [6.04, 1.32, 33.86], [0.11, 5.08, 33.59], [3.25, 3.39, 33.44], [4.89, 6.87, 33.28], [2.36, 5.44, 33.13], [1.85, 1.69, 32.74], [5.46, 3.12, 32.59], [0.95, 7.14, 32.42], [4.09, 1.33, 32.28], [4.31, 5.07, 32.01], [1.37, 3.73, 31.9], [5.18, 7.13, 30.9], [2.25, 5.81, 30.81], [2.47, 2.06, 30.53], [5.62, 3.75, 30.37], [1.1, 0.27, 30.24], [4.72, 1.69, 30.08], [4.21, 5.43, 29.66], [1.68, 4.03, 29.51], [3.3, 7.5, 29.37], [0.3, 5.8, 29.21], [0.51, 2.07, 28.95], [3.75, 3.37, 28.83], [1.35, 7.5, 27.88], [4.59, 1.3, 27.73], [4.82, 5.13, 27.46], [1.85, 3.37, 27.28], [3.44, 6.91, 27.18], [0.93, 5.46, 26.96], [0.4, 1.69, 26.69], [4.0, 3.08, 26.41], [5.64, 7.17, 26.26], [2.56, 1.24, 26.18], [2.94, 5.1, 25.95], [6.07, 3.73, 25.99]], "largest_force_eV_per_A": 0.029}, "notes_on_the_results": {"warnings": ["Alone, the slab of FeSi₂ has states deep in its gap, as a face that isn't fully reconstructed does. Its bare levels, the dipole and the work may therefore be far from a real surface's, and so may the line-up where the crystals hardly bond.", "The joined cell has next to no gap in r²SCAN, so the offsets depend on how the states there are filled."]}, "run_times": ["structure search with the learned potential PET-MAD and D3 (144 atoms): 351 s on 16 vCPUs (AMD EPYC).", "r²SCAN+rVV10 potentials and edges of a bulk crystal in our DFT code, 2 runs (16 to 24 atoms): 9 to 19 s each on 16 vCPUs (AMD EPYC, Intel Xeon).", "HSE06 band edges of a bulk crystal in our DFT code, 2 runs (16 to 24 atoms): 19 to 22 s each on 16 vCPUs (AMD EPYC, Intel Xeon).", "r²SCAN+rVV10 relaxation of a slab in our DFT code, 3 runs (48 to 144 atoms): 33 to 585 s each on 16 vCPUs (AMD EPYC).", "r²SCAN+rVV10 single point of a slab in our DFT code, 3 runs (48 to 144 atoms): 36 to 285 s each on 16 vCPUs (Intel Xeon)."]}